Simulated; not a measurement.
{"material": "F-43m AlSb(110) on P2/c ScTaO₄(110)", "family": "junctions of semiconductors and insulators", "design": {"substrate": "ScTaO4", "film": "AlSb", "fit": 1}, "method": "One abrupt interface between two stoichiometric slabs in vacuum, at 0 K, with the film strained to the substrate. Indices are on the axes of each space group's standard setting. Each crystal was relaxed beforehand in r²SCAN+rVV10 in VASP. The learned potential PET-MAD ranked its faces and endings, and with D3 chose the arrangement, and but for magnetic metals and some other magnets set the film's thinning and inner displacements and each slab's far face, which DFT holds as they are. r²SCAN+rVV10 in our DFT code (PAW, 480 eV, dipole correction) relaxed up to 6 Å on each side of the interface, and the same atoms of each slab alone, for up to three pairs of endings. The values are those of the pair with the highest work of separation less the cost of its two cuts, which is the potential's less what the bare slabs gain in DFT. Band edges are those of the unstrained bulk crystals in HSE06, plus any spin–orbit shift from r²SCAN in VASP, lined up by the atoms' potentials in each slab's middle, and followed to the interface along any field there.", "check_against_measurements": {"summary": "The valence offsets were compared with published measurements on 103 pairs, whatever face was measured, and the conduction offsets on 40, many of them derived from measured gaps. They were 0.91 and 0.93 eV off (root mean square). Half of the valence offsets were within 0.38 eV, but 19 missed by over 1 eV, and the worst by 3.9 eV. Sorted afterwards, those with a face that is said to be made neutral by a partly filled plane, or with a warning of a field, did no better than predicting no change, and those with a gap of over 6 eV were about 1.2 eV off. The work and the dipole are unchecked. About a fifth of the library was added after this comparison: most of its magnets, ordered alloys and semimetals, every crystal of over 24 atoms, and those with Pr, Nd or a noble gas.", "properties": {"valence offset": {"bar": "missed, with a mean error in a change of 0.92 eV, against a bar of 0.35 and 1.76 for predicting no change", "least_change_taken_as_resolved": "0.95 eV"}, "conduction offset": {"bar": "missed, with a mean error in a change of 0.70 eV, against a bar of 0.35 and 1.42 for predicting no change", "least_change_taken_as_resolved": "0.95 eV"}}}, "known_limit": "Our DFT code often warns that a k-mesh, which is shifted off Γ, lacks the crystal's symmetry. For 107 bulk crystals with that warning, the HSE06 gaps were within 0.1 eV of VASP's. Its effect on the slabs is untested.", "warnings": ["Nothing tests how far the two crystals would react in time, or whether this interface could be grown. Other faces, endings or oxygen contents can give very different values."], "caution": "Some of these results are doubtful; see the notes after them.", "substrate": {"formula": "ScTaO4", "space_group": "P2/c", "lattice_lengths_A": [4.803, 5.675, 5.108], "face": "(110)", "cells_in_the_ending": 1, "outer_planes_before_relaxing": "ScTaO₂, O₂ at 0.8 Å, O₂ at 2.0 Å, ScTaO₂ at 2.7 Å", "on_the_relaxed_bare_face": "each element's outermost atom lies at a depth of 0.0 Å for O, 0.6 Å for Sc and 0.7 Å for Ta", "hse06_gap_eV": 5.79, "r2scan_rvv10_gap_without_spin_orbit_coupling_eV": 4.66, "spin_orbit_coupling_included": true, "bare_ionisation_energy_eV": 8.08, "bare_electron_affinity_eV": 2.29}, "film": {"formula": "AlSb", "space_group": "F-43m", "lattice_lengths_A": [6.165, 6.165, 6.165], "face": "(110)", "cells_in_the_ending": 1, "outer_planes_before_relaxing": "AlSb, AlSb at 2.2 Å", "on_the_relaxed_bare_face": "each element's outermost atom lies at a depth of 0.0 Å for Sb and 0.8 Å for Al", "note": "The lattice lengths are the unstrained crystal's, and the bare levels the strained film's.", "hse06_gap_eV": 1.55, "r2scan_rvv10_gap_without_spin_orbit_coupling_eV": 1.45, "spin_orbit_coupling_included": true, "bare_ionisation_energy_eV": 4.94, "bare_electron_affinity_eV": 3.38}, "fit": "3 cells of AlSb(110) on 2 of ScTaO₄(110), with [1-1-2] along [1-10], in 76.0 Å² and 186 atoms; the film is strained by −1.3% and −4.5% in the plane and +2.2% along its normal", "values": {"valence_offset_eV": 4.02, "conduction_offset_eV": -0.22, "work_of_separation_J_per_m2": 0.74, "shortest_distance_across_A": 1.76, "interface_dipole_eV": 0.88, "alignment": "straddling (type I), with the lower conduction edge in AlSb and the higher valence edge in AlSb"}, "standard_errors": {}, "definitions": {"valence_offset_eV": "The film's valence edge less the substrate's.", "conduction_offset_eV": "The film's conduction edge less the substrate's.", "work_of_separation_J_per_m2": "The energy to part the interface into two relaxed slabs, with the film still strained.", "shortest_distance_across_A": "The shortest distance between an atom of the substrate and one of the film.", "interface_dipole_eV": "How far joining raises the film's levels against the substrate's, from where a common vacuum level puts them."}, "search": ["the learned potential PET-MAD, with D3's dispersion, relaxed 32 placings, and has a work of separation of 0.71 J/m² for this one", "ScTaO₄ ends, before relaxing and in one cell of its face, in ScTaO₂, O₂ at 0.8 Å, O₂ at 2.0 Å, ScTaO₂ at 2.7 Å", "AlSb ends, before relaxing and in one cell of its face, in AlSb, AlSb at 2.2 Å"], "other_endings": [], "bonding": "shortest distance across 1.76 Å (Al–O, the film's atom first); contacts within 1.17 times their covalent radii and 0.7 Å of both atoms' shortest: Al–O 2.6 per nm² at 1.76–1.83 Å, Sb–Sc 1.3 per nm² at 2.92 Å, Sb–Ta 1.3 per nm² at 3.03 Å", "structure": {"cell_A": [[-0.122, 7.434, 0.0], [-10.217, 0.0, 0.0], [0.0, 0.0, 56.0]], "symbols": "O O Sc Ta O O O O Ta Sc O O O O Sc Ta O O O O Ta Sc O O O O Sc Ta O O O O Ta Sc O O O O Sc Ta O O O O Sc Ta O O O O Sc Ta O O O O Ta Sc O O O O Sc Ta O O O O Ta Sc O O O O Sc Ta O O O O Ta Sc O O O O Sc Ta O O O O Ta Sc O O O O Sc Ta O O O O Sc Ta O O O O Sc Ta O O O O Ta Sc O O Al Sb Al Sb Al Sb Al Sb Al Sb Al Sb Al Sb Al Sb Al Sb Al Sb Al Sb Al Sb Al Sb Al Sb Al Sb Al Sb Al Sb Al Sb Al Sb Al Sb Al Sb Al Sb Al Sb Al Sb Al Sb Al Sb Al Sb Al Sb Al Sb Al Sb Al Sb Al Sb Al Sb", "substrate_atoms": 120, "positions_from_the_learned_potential_A": [[-3.29, 4.35, 6.63], [-3.74, 0.9, 6.57], [-3.51, 6.35, 7.2], [-3.76, 2.64, 7.31], [-5.49, 3.02, 7.72], [-1.76, 6.92, 7.82], [-2.88, 2.36, 8.94], [-4.5, 6.03, 8.96], [-1.08, 6.92, 9.55], [-1.08, 3.19, 9.59], [-0.23, 1.21, 9.79], [-1.99, 5.03, 9.83], [-2.73, 7.32, 10.6], [-4.44, 3.72, 10.64], [-3.61, 1.68, 10.86], [-3.64, 5.41, 10.86], [-0.16, 6.38, 11.39], [-1.89, 2.67, 11.51], [-2.89, 5.33, 12.59], [-4.57, 1.63, 12.69], [-1.09, 2.62, 13.22], [-1.16, 6.33, 13.22], [-0.33, 4.33, 13.43], [-2.02, 0.71, 13.46], [-2.73, 2.98, 14.29], [-4.53, 6.79, 14.32], [-3.71, 4.8, 14.52], [-3.65, 1.08, 14.52], [-0.17, 2.07, 15.06], [-1.98, 5.8, 15.16], [-2.89, 1.0, 16.25], [-4.69, 4.73, 16.35], [-1.22, 5.72, 16.89], [-1.16, 2.0, 16.89], [-0.33, 0.0, 17.09], [-2.14, 3.81, 17.13], [-2.85, 6.08, 17.95], [-4.53, 2.46, 17.98], [-3.71, 0.46, 18.19], [-3.77, 4.18, 18.19], [-0.29, 5.17, 18.73], [-1.98, 1.47, 18.83], [-2.97, 4.09, 19.91], [-4.66, 0.45, 20.04], [-1.25, 5.13, 20.52], [-1.18, 1.42, 20.52], [-0.43, 3.14, 20.74], [-2.24, 6.94, 20.8], [-2.73, 1.76, 21.77], [-4.68, 5.55, 21.62], [-3.78, 3.56, 21.78], [-3.9, 7.24, 21.82], [-0.22, 0.96, 22.36], [-2.12, 4.61, 22.46], [-3.24, 7.21, 23.57], [-4.6, 3.59, 23.62], [-1.04, 4.78, 23.98], [-1.47, 0.72, 23.94], [-0.6, 6.55, 24.28], [-2.01, 4.22, 25.44], [-8.39, 4.35, 6.63], [-8.85, 0.9, 6.57], [-8.62, 6.35, 7.2], [-8.87, 2.64, 7.31], [-0.38, 3.02, 7.72], [-6.87, 6.92, 7.82], [-7.98, 2.36, 8.94], [-9.61, 6.03, 8.96], [-6.19, 6.92, 9.55], [-6.19, 3.19, 9.59], [-5.34, 1.21, 9.79], [-7.1, 5.03, 9.83], [-7.84, 7.32, 10.6], [-9.55, 3.72, 10.64], [-8.72, 1.68, 10.86], [-8.75, 5.41, 10.86], [-5.27, 6.38, 11.39], [-7.0, 2.67, 11.51], [-7.99, 5.33, 12.59], [-9.68, 1.63, 12.69], [-6.2, 2.62, 13.22], [-6.26, 6.33, 13.22], [-5.44, 4.33, 13.43], [-7.13, 0.71, 13.46], [-7.83, 2.98, 14.29], [-9.64, 6.79, 14.32], [-8.82, 4.8, 14.52], [-8.76, 1.08, 14.52], [-5.28, 2.07, 15.06], [-7.09, 5.8, 15.16], [-7.99, 1.0, 16.25], [-9.8, 4.73, 16.35], [-6.32, 5.72, 16.89], [-6.26, 2.0, 16.89], [-5.44, 0.0, 17.09], [-7.25, 3.81, 17.13], [-7.96, 6.08, 17.95], [-9.64, 2.46, 17.98], [-8.82, 0.46, 18.19], [-8.88, 4.18, 18.19], [-5.4, 5.17, 18.73], [-7.09, 1.47, 18.83], [-8.13, 4.11, 19.95], [-9.82, 0.38, 20.01], [-6.41, 5.08, 20.55], [-6.34, 1.39, 20.54], [-5.56, 3.1, 20.77], [-7.38, 6.9, 20.79], [-7.95, 1.76, 21.6], [-9.82, 5.56, 21.76], [-8.93, 3.54, 21.92], [-8.99, 7.28, 21.88], [-5.42, 0.77, 22.41], [-7.17, 4.52, 22.61], [-8.19, 7.21, 23.53], [-9.92, 3.53, 23.7], [-6.23, 4.07, 24.19], [-6.4, 0.5, 24.14], [-6.01, 6.03, 25.0], [-6.98, 2.39, 24.46], [-9.67, 0.62, 48.58], [-8.8, 5.78, 49.43], [-9.41, 4.77, 47.03], [-1.82, 4.73, 46.86], [-9.38, 1.01, 44.66], [-8.67, 5.94, 44.73], [-9.43, 4.76, 42.47], [-1.83, 4.73, 42.47], [-9.37, 1.04, 40.24], [-8.66, 5.97, 40.24], [-9.43, 4.76, 38.02], [-1.83, 4.73, 38.02], [-9.37, 1.04, 35.79], [-8.66, 5.97, 35.79], [-9.43, 4.76, 33.56], [-1.83, 4.73, 33.56], [-9.4, 1.02, 31.37], [-8.63, 5.97, 31.36], [-9.41, 4.79, 29.11], [-1.8, 4.8, 29.18], [-9.6, 0.62, 27.47], [-8.85, 5.73, 26.74], [-6.35, 5.57, 48.58], [-5.35, 3.31, 49.43], [-5.96, 2.29, 47.03], [-8.59, 2.26, 46.86], [-6.06, 5.97, 44.66], [-5.22, 3.47, 44.73], [-5.99, 2.28, 42.47], [-8.6, 2.26, 42.47], [-6.05, 6.0, 40.24], [-5.21, 3.5, 40.24], [-5.99, 2.28, 38.02], [-8.6, 2.26, 38.02], [-6.05, 6.0, 35.79], [-5.21, 3.5, 35.79], [-5.99, 2.28, 33.56], [-8.6, 2.26, 33.56], [-6.02, 6.02, 31.28], [-5.21, 3.5, 31.36], [-5.96, 2.26, 29.13], [-8.57, 2.28, 29.21], [-6.24, 5.81, 26.8], [-5.18, 3.43, 26.97], [-2.9, 3.09, 48.58], [-1.91, 0.83, 49.43], [-2.64, 7.25, 47.03], [-5.26, 7.21, 46.86], [-2.61, 3.49, 44.66], [-1.78, 0.99, 44.73], [-2.66, 7.24, 42.47], [-5.27, 7.21, 42.47], [-2.6, 3.52, 40.24], [-1.76, 1.02, 40.24], [-2.66, 7.24, 38.02], [-5.27, 7.21, 38.02], [-2.6, 3.52, 35.79], [-1.76, 1.02, 35.79], [-2.66, 7.24, 33.56], [-5.27, 7.21, 33.56], [-2.6, 3.52, 31.34], [-1.8, 1.01, 31.31], [-2.71, 7.26, 29.03], [-5.33, 7.18, 28.98], [-2.59, 3.59, 26.97], [-1.84, 1.08, 26.83]], "relaxed_positions_A": [[-3.29, 4.35, 6.63], [-3.74, 0.9, 6.57], [-3.51, 6.35, 7.2], [-3.76, 2.64, 7.31], [-5.49, 3.02, 7.72], [-1.76, 6.92, 7.82], [-2.88, 2.36, 8.94], [-4.5, 6.03, 8.96], [-1.08, 6.92, 9.55], [-1.08, 3.19, 9.59], [-0.23, 1.21, 9.79], [-1.99, 5.03, 9.83], [-2.73, 7.32, 10.6], [-4.44, 3.72, 10.64], [-3.61, 1.68, 10.86], [-3.64, 5.41, 10.86], [-0.16, 6.38, 11.39], [-1.89, 2.67, 11.51], [-2.89, 5.33, 12.59], [-4.57, 1.63, 12.69], [-1.09, 2.62, 13.22], [-1.16, 6.33, 13.22], [-0.33, 4.33, 13.43], [-2.02, 0.71, 13.46], [-2.73, 2.98, 14.29], [-4.53, 6.79, 14.32], [-3.71, 4.8, 14.52], [-3.65, 1.08, 14.52], [-0.17, 2.07, 15.06], [-1.98, 5.8, 15.16], [-2.89, 1.0, 16.25], [-4.69, 4.73, 16.35], [-1.22, 5.72, 16.89], [-1.16, 2.0, 16.89], [-0.33, 0.0, 17.09], [-2.14, 3.81, 17.13], [-2.85, 6.08, 17.95], [-4.53, 2.46, 17.98], [-3.71, 0.46, 18.19], [-3.77, 4.18, 18.19], [-0.29, 5.17, 18.73], [-1.98, 1.47, 18.83], [-2.97, 4.09, 19.9], [-4.66, 0.44, 20.02], [-1.24, 5.12, 20.54], [-1.17, 1.4, 20.53], [-0.43, 3.13, 20.73], [-2.24, 6.92, 20.8], [-2.74, 1.75, 21.76], [-4.67, 5.54, 21.6], [-3.77, 3.57, 21.79], [-3.9, 7.24, 21.82], [-0.21, 0.94, 22.34], [-2.11, 4.59, 22.47], [-3.26, 7.2, 23.57], [-4.63, 3.56, 23.6], [-1.05, 4.76, 24.01], [-1.48, 0.72, 23.94], [-0.61, 6.54, 24.25], [-2.06, 4.19, 25.42], [-8.39, 4.35, 6.63], [-8.85, 0.9, 6.57], [-8.62, 6.35, 7.2], [-8.87, 2.64, 7.31], [-0.38, 3.02, 7.72], [-6.87, 6.92, 7.82], [-7.98, 2.36, 8.94], [-9.61, 6.03, 8.96], [-6.19, 6.92, 9.55], [-6.19, 3.19, 9.59], [-5.34, 1.21, 9.79], [-7.1, 5.03, 9.83], [-7.84, 7.32, 10.6], [-9.55, 3.72, 10.64], [-8.72, 1.68, 10.86], [-8.75, 5.41, 10.86], [-5.27, 6.38, 11.39], [-7.0, 2.67, 11.51], [-7.99, 5.33, 12.59], [-9.68, 1.63, 12.69], [-6.2, 2.62, 13.22], [-6.26, 6.33, 13.22], [-5.44, 4.33, 13.43], [-7.13, 0.71, 13.46], [-7.83, 2.98, 14.29], [-9.64, 6.79, 14.32], [-8.82, 4.8, 14.52], [-8.76, 1.08, 14.52], [-5.28, 2.07, 15.06], [-7.09, 5.8, 15.16], [-7.99, 1.0, 16.25], [-9.8, 4.73, 16.35], [-6.32, 5.72, 16.89], [-6.26, 2.0, 16.89], [-5.44, 0.0, 17.09], [-7.25, 3.81, 17.13], [-7.96, 6.08, 17.95], [-9.64, 2.46, 17.98], [-8.82, 0.46, 18.19], [-8.88, 4.18, 18.19], [-5.4, 5.17, 18.73], [-7.09, 1.47, 18.83], [-8.14, 4.11, 19.93], [-9.81, 0.37, 19.99], [-6.42, 5.07, 20.57], [-6.34, 1.38, 20.55], [-5.56, 3.08, 20.77], [-7.38, 6.89, 20.77], [-7.96, 1.75, 21.57], [-9.81, 5.55, 21.75], [-8.94, 3.52, 21.94], [-8.98, 7.27, 21.89], [-5.44, 0.75, 22.41], [-7.19, 4.53, 22.57], [-8.15, 7.22, 23.52], [-9.96, 3.49, 23.69], [-6.26, 4.06, 24.18], [-6.37, 0.5, 24.19], [-6.03, 5.97, 25.0], [-7.05, 2.39, 24.39], [-9.7, 0.56, 48.57], [-8.83, 5.72, 49.42], [-9.44, 4.71, 47.02], [-1.84, 4.68, 46.85], [-9.41, 0.96, 44.65], [-8.7, 5.88, 44.72], [-9.46, 4.7, 42.46], [-1.85, 4.68, 42.46], [-9.4, 0.98, 40.23], [-8.68, 5.91, 40.23], [-9.46, 4.7, 38.01], [-1.85, 4.68, 38.01], [-9.4, 0.98, 35.78], [-8.68, 5.91, 35.78], [-9.46, 4.7, 33.55], [-1.85, 4.68, 33.55], [-9.42, 0.95, 31.37], [-8.65, 5.91, 31.34], [-9.44, 4.73, 29.11], [-1.83, 4.73, 29.16], [-9.56, 0.57, 27.38], [-8.89, 5.62, 26.69], [-6.37, 5.51, 48.57], [-5.38, 3.25, 49.42], [-5.99, 2.24, 47.02], [-8.61, 2.2, 46.85], [-6.08, 5.91, 44.65], [-5.25, 3.41, 44.72], [-6.01, 2.22, 42.46], [-8.62, 2.2, 42.46], [-6.07, 5.94, 40.23], [-5.24, 3.44, 40.23], [-6.01, 2.22, 38.01], [-8.62, 2.2, 38.01], [-6.07, 5.94, 35.78], [-5.24, 3.44, 35.78], [-6.01, 2.22, 33.55], [-8.62, 2.2, 33.55], [-6.04, 5.95, 31.28], [-5.24, 3.43, 31.34], [-6.0, 2.17, 29.14], [-8.6, 2.2, 29.18], [-6.25, 5.7, 26.81], [-5.22, 3.27, 26.91], [-2.93, 3.03, 48.57], [-1.93, 0.77, 49.42], [-2.66, 7.19, 47.02], [-5.29, 7.15, 46.85], [-2.64, 3.43, 44.65], [-1.8, 0.93, 44.72], [-2.69, 7.18, 42.46], [-5.3, 7.15, 42.46], [-2.63, 3.46, 40.23], [-1.79, 0.96, 40.23], [-2.69, 7.18, 38.01], [-5.3, 7.15, 38.01], [-2.63, 3.46, 35.78], [-1.79, 0.96, 35.78], [-2.69, 7.18, 33.55], [-5.3, 7.15, 33.55], [-2.63, 3.47, 31.34], [-1.82, 0.96, 31.3], [-2.72, 7.2, 29.05], [-5.34, 7.09, 28.95], [-2.62, 3.53, 26.96], [-1.83, 1.02, 26.82]], "largest_force_eV_per_A": 0.041}, "notes_on_the_results": {"warnings": ["The joined cell has rearranged, moving an atom of O in ScTaO₄ by 1.9 Å, and another search could end elsewhere.", "The crystals have begun to react or mix, and the values include that. These atoms have lost at least half of their shortest bonds to their own crystal, and are bonded to the other: 1 O of ScTaO₄ (from Sc to Al)."]}, "run_times": ["structure search with the learned potential PET-MAD and D3 (186 atoms): 368 s on 16 vCPUs (AMD EPYC).", "r²SCAN+rVV10 potentials and edges of a bulk crystal in our DFT code, 2 runs (2 to 12 atoms): 5 to 8 s each on 16 vCPUs (AMD EPYC).", "HSE06 band edges of a bulk crystal in our DFT code, 2 runs (2 to 12 atoms): 11 to 15 s each on 16 vCPUs (AMD EPYC).", "r²SCAN+rVV10 relaxation of a slab in our DFT code, 3 runs (66 to 186 atoms): 58 to 600 s each on 16 vCPUs (AMD EPYC, Intel Xeon).", "r²SCAN+rVV10 single point of a slab in our DFT code, 3 runs (66 to 186 atoms): 53 to 234 s each on 16 vCPUs (AMD EPYC, Intel Xeon)."]}